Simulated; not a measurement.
{"formula": "Fr2CdTe2", "space_group": "Ibam", "property": "Bader charges", "method": {"name": "r²SCAN+rVV10, with Bader's analysis of the density", "program": "our DFT code", "known_error": "In our tests on over 100 crystals, our DFT code's and VASP's mean charges of an element differed by 0.01 e in the median, and by about 0.3 e at most, in perchlorates, where our DFT code's match a calculation with all the electrons."}, "notes": ["A Bader charge is not an oxidation state: in a salt it's usually smaller, and in an alloy it also counts how the atoms share the space.", "Our own script averages the atoms' charges, and gives any maximum of the density on a bond between two like atoms of a non-metal or metalloid to those atoms.", "The values leave out spin–orbit coupling.", "The remaining notes are on the crystal's structure and ground state.", "Nearly all the compounds of Fr from which the hull is built are copies of like elements' compounds, so a missing competing phase is likelier than usual.", "The gap in r²SCAN+rVV10 is typically 20 to 30% too narrow, by our tests.", "With spin–orbit coupling a gap in r²SCAN+rVV10 is usually too narrow, so it needn't be nearer the real one than the gap without."], "values": {"mean_charges_e": {"Fr": 0.76, "Cd": 0.53, "Te": -1.03}, "mean_basin_volumes_Å3": {"Fr": 47.8, "Cd": 22.1, "Te": 55.1}}, "structure": {"cell": {"a": 8.019, "b": 15.59, "c": 7.448}, "sites": [["Fr", "8j", 0.1748, 0.3551, 0], ["Cd", "4a", 0, 0, 0.25], ["Te", "8j", 0.1873, 0.1021, 0]], "relaxed_in": "r²SCAN+rVV10", "starting_structure": "a guess, made by putting other elements into another crystal's structure, with its cell estimated from like compounds, by learned potentials and a fit to DFT's volumes"}, "ground_state": {"method": "r²SCAN+rVV10", "program": "our DFT code", "energy_above_hull_meV_per_atom": 0, "magnetic_order": "none"}, "notes_on_the_results": {"notes": ["The basins leave out 2% of the cell, where the density is under 0.001 electrons per bohr³."]}, "run_times": {"this_property": ["Our DFT code, r²SCAN+rVV10 single point with Bader charges (10 atoms, 96 k-points): 1.7 min on 4 vCPUs (Intel Xeon)."]}}